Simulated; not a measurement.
{"formula": "Y2Pd6Sn", "space_group": "P-3m1", "property": "Bader charges", "method": {"name": "r²SCAN, with Bader's analysis of the density", "program": "our DFT code", "known_error": "In our tests on over 100 crystals, our DFT code's and VASP's mean charges of an element differed by 0.01 e in the median, and by about 0.3 e at most, in perchlorates, where our DFT code's match a calculation with all the electrons."}, "notes": ["A Bader charge is not an oxidation state: in a salt it's usually smaller, and in an alloy it also counts how the atoms share the space.", "Our own script averages the atoms' charges, and gives any maximum of the density on a bond between two like atoms of a non-metal or metalloid to those atoms.", "Electrons between the atoms, as in an electride, count as an atom's unless the density has a maximum there.", "The values leave out spin–orbit coupling."], "structure": {"cell": {"a": 5.701, "c": 5.993}, "sites": [["Y", "2d", "1/3", "2/3", 0.1817], ["Pd", "6i", 0.1756, 0.8244, 0.6795], ["Sn", "1a", 0, 0, 0]], "relaxed_in": "r²SCAN", "starting_structure": "a guess, made by putting other elements into a known structure and scaling its cell"}, "values": {"mean_charges_e": {"Y": 1.81, "Pd": -0.68, "Sn": 0.47}, "mean_basin_volumes_Å3": {"Y": 15.3, "Pd": 20.0, "Sn": 18.2}}, "ground_state": {"method": "r²SCAN", "program": "our DFT code", "energy_above_hull_meV_per_atom": 77, "magnetic_order": "none"}, "run_times": {"this_property": ["Our DFT code, r²SCAN single point with Bader charges (9 atoms, 675 k-points): 22 s on 4 vCPUs (AMD EPYC)."]}}